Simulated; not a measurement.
{"formula": "LuAg(CO3)2", "space_group": "C2/c", "property": "Bader charges", "method": {"name": "r²SCAN, with Bader's analysis of the density", "program": "our DFT code", "known_error": "In our tests on over 100 crystals, our DFT code's and VASP's mean charges of an element differed by 0.01 e in the median, and by about 0.3 e at most, in perchlorates, where our DFT code's match a calculation with all the electrons."}, "notes": ["Sites are numbered by element in the order of the structure's list, and are given only where an element's atoms differ by 0.05 e or more.", "A Bader charge is not an oxidation state: in a salt it's usually smaller, and in an alloy it also counts how the atoms share the space.", "Our own script averages the atoms' charges, and gives any maximum of the density on a bond between two like atoms of a non-metal or metalloid to those atoms.", "The remaining notes are on the crystal's structure and ground state.", "r²SCAN puts Cu's and Ag's filled d levels too high, so such a compound's gap is typically 0.8 to 1.5 eV too narrow, and can close."], "caution": "The crystal's structure or ground state is in some doubt; see the notes after the results.", "structure": {"cell": {"a": 9.411, "b": 8.167, "c": 7.068, "beta": 119.06}, "sites": [["Ag", "4e", 0, 0.0703, 0.25], ["Lu", "4e", 0, 0.5841, 0.25], ["C", "8f", 0.2374, 0.3615, 0.2746], ["O", "8f", 0.0904, 0.3742, 0.1126], ["O", "8f", 0.1551, 0.2204, 0.7391], ["O", "8f", 0.2378, 0.0572, 0.5558]], "relaxed_in": "r²SCAN", "starting_structure": "a guess, made by putting other elements into another crystal's structure, and relaxing or resizing it with learned potentials"}, "values": {"mean_charges_e": {"Ag": 0.72, "Lu": 2.33, "C": 2.38, "O": -1.3}, "charges_of_unlike_sites_e": {"O1": -1.31, "O2": -1.33, "O3": -1.26}, "mean_basin_volumes_Å3": {"Ag": 20.6, "Lu": 11.5, "C": 2.9, "O": 13.5}}, "ground_state": {"method": "r²SCAN", "program": "our DFT code", "energy_above_hull_meV_per_atom": 0, "magnetic_order": "none"}, "notes_on_the_results": {"notes": ["The remaining notes are on the crystal's structure and ground state.", "The crystal's relaxation moved far from the starting structure."]}, "run_times": {"this_property": ["Our DFT code, r²SCAN single point with Bader charges (20 atoms, 175 k-points): 20 s on 16 vCPUs (Intel Xeon)."]}}